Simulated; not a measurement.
{"formula": "Sr4Pd4Si3", "space_group": "C2/c", "property": "orbital make-up of the electronic states", "method": {"name": "r²SCAN, with Löwdin's projections of the states", "program": "our DFT code", "known_error": "In our tests on 61 crystals, our DFT code and VASP agreed within 0.05 eV on a centre and 1 point on a share nine times in ten, but another choice of orbitals often changes a share by 10 to 60% of itself, and typically moves a centre by 0.1 eV, or by 0.3 for an early metal's d and 0.7 for a metal's p."}, "notes": ["Our DFT code projects the states on free atoms' orbitals, made orthogonal by Löwdin's method, and our own script averages over energy, so counts and shares are approximate.", "A shell's centre is the mean energy of the middle 80% of its filled states, over all its element's atoms, and its marks are the means around their 10% and 90% points. Its count includes its share of the bonds, so a formally empty shell has one too.", "Energies are from the Fermi level, and states are counted down to −12 eV, or −17 for Si 3p. A shell may have gaps between its marks, so its centre is a mean and needn't be a level. Weight in a distant band can pull a mark far out, and the centre too.", "Densities of states are of both spins, and are converged to about 5%, except beside narrow peaks and in dips. Those at the Fermi level are averaged over about 0.1 eV, so beside a steep edge they take in its tail.", "The rest of the states lies in shells that aren't named, such as most elements' outer s, or in no orbital, as between the atoms. Most metals' empty p shells aren't projected on, so their neighbours' counts and shares take in part of that weight.", "The empty d shell of Sr is projected on for the shares, and not for the counts.", "The d shell of Sr is wide enough to take in part of the neighbours' states, so its weight at the Fermi level can be too high."], "values": {"filled_shells": {"Pd 4d": {"electrons_per_atom": 9.4, "centre_eV": -3.5, "lower_mark_eV": -4.7, "upper_mark_eV": -2.4}, "Si 3p": {"electrons_per_atom": 3.4, "centre_eV": -2.6, "lower_mark_eV": -4.8, "upper_mark_eV": -0.6}}, "states_at_the_fermi_level_per_eV_per_atom": 0.4, "mean_states_per_eV_per_atom_in_ranges_from_the_fermi_level": {"−1.5 to 0 eV": 0.44, "−0.3 to 0 eV": 0.33, "0 to 0.3 eV": 0.45, "0 to 1.5 eV": 0.5}, "shares_at_the_fermi_level_percent": {"Si 3p": 37, "Sr 4d": 28, "Pd 4d": 21, "the rest": 14}, "states_at_the_fermi_level_per_eV_per_atom_of_its_element": {"Sr 4d": 0.3, "Pd 4d": 0.23, "Si 3p": 0.54}}, "structure": {"cell": {"a": 21.85, "b": 6.058, "c": 7.984, "beta": 110.2}, "sites": [["Sr", "8f", 0.0693, 0.1264, 0.1791], ["Sr", "8f", 0.1697, 0.383, 0.9142], ["Pd", "8f", 0.0581, 0.3702, 0.5296], ["Pd", "8f", 0.2208, 0.139, 0.3296], ["Si", "4e", 0, 0.6001, 0.25], ["Si", "8f", 0.1805, 0.1253, 0.5829]], "relaxed_in": "r²SCAN", "starting_structure": "a guess, made by putting other elements into another crystal's structure, and relaxing or resizing it with learned potentials"}, "ground_state": {"method": "r²SCAN", "program": "our DFT code", "energy_above_hull_meV_per_atom": 43, "magnetic_order": "none"}, "notes_on_the_results": {"notes": ["Within 1.5 eV of the Fermi level the density of states, per eV and atom and averaged over about 0.1 eV, is highest (0.83) at +1.45 eV. Within 1.5 eV of the Fermi level it is lowest (0.29) at −0.30 eV."]}, "run_times": {"this_property": ["Our DFT code, r²SCAN single point with density of states, 2 runs (22 atoms, 180 k-points, 1,296-point k-mesh for the density of states): 5.3 to 5.5 min each on 16 vCPUs (Intel Xeon).", "Of these, the runs added for the analysis of the shells (methods run: r²SCAN) used 85 vCPU-minutes.", "Of these, the runs added for the analysis of the Fermi level (methods run: r²SCAN) used 87 vCPU-minutes.", "A calculation may also rest on runs that weren't added for it."]}}